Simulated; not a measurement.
{"formula": "Sr11Ru4O24", "space_group": "I4_1/a", "property": "effective masses", "method": {"name": "r²SCAN without spin–orbit coupling or phonons, as the bare bands' conductivity masses, averaged over each edge's carriers at 300 K", "program": "The DFT code and BoltzTraP2 26.3.1", "known_error": "We have no test on magnets or on bands as narrow as its electrons' and holes', whose masses depend strongly on the functional, and whose real carriers often hop as small polarons."}, "notes": ["A carrier's mass is the harmonic mean over directions.", "The distance to the next band is the least at one k-point, among the states within 0.1 eV of the edge.", "The masses are averaged over magnetic domains.", "The moments are held in their order, which a real crystal may have lost at 300 K. Another order, even of nearly the same energy, can halve or double a heavy mass.", "Coordinates of k are in the reciprocal axes of the conventional cell.", "The remaining notes are on the crystal's structure and ground state.", "r²SCAN can choose the wrong magnetic order, or give one to a crystal that really has none."], "caution": "Some of these results are doubtful; see the notes after them.", "structure": {"origin_choice": 2, "cell": {"a": 11.669, "c": 15.93}, "sites": [["Sr", "4a", 0, 0.25, 0.125], ["Sr", "8e", 0, 0.25, 0.3616], ["Sr", "16f", 0.0252, 0.0378, 0.7183], ["Sr", "16f", 0.204, 0.0124, 0.1376], ["Ru", "8c", 0, 0, 0], ["Ru", "8d", 0, 0, 0.5], ["O", "16f", 0.0135, 0.4765, 0.1181], ["O", "16f", 0.0767, 0.4225, 0.5851], ["O", "16f", 0.096, 0.1271, 0.4766], ["O", "16f", 0.1047, 0.4377, 0.4213], ["O", "16f", 0.1142, 0.1132, 0.9975], ["O", "16f", 0.1212, 0.3827, 0.9812]], "relaxed_in": "r²SCAN", "starting_structure": "a guess, made by putting other elements into another crystal's structure, and relaxing or resizing it with learned potentials"}, "values": {"electron_mass_mₑ": 15, "electron_masses_by_direction_mₑ": {"in the ab plane": 17, "along c": 12}, "electron_density_of_states_mass_mₑ": 8.9, "effective_density_of_conduction_states_at_300_K_per_cm3": 6.6e+20, "conduction_bottom_at": "Γ", "distance_to_the_next_conduction_band_of_its_spin_eV": 0.0, "hole_mass_mₑ": 19, "hole_masses_by_direction_mₑ": {"in the ab plane": 19, "along c": 18}, "hole_density_of_states_mass_mₑ": 11, "effective_density_of_valence_states_at_300_K_per_cm3": 9.7e+20, "valence_top_at": "zone-boundary point k = (0.5, 0.5, 0)", "distance_to_the_next_valence_band_of_its_spin_eV": 0.0}, "ground_state": {"method": "r²SCAN", "program": "dft", "energy_above_hull_meV_per_atom": 8, "magnetic_order": "antiferromagnetic", "kind_of_order_is_decided_in_this_method": false}, "notes_on_the_results": {"notes": ["HSE06 puts the valence top at zone-boundary point k = (0.5, 0, 0.5), so the holes' masses may differ from these.", "The gap of these bands, 0.17 eV, is well under HSE06's, 1.24, but HSE06 can overstate the gaps of such compounds, so either may be the nearer.", "The real crystal may be a metal, without these band edges.", "The remaining notes are on the crystal's structure and ground state.", "The magnetic order is undecided, since the lowest states are too close to rank with confidence.", "Without a U, the gap in r²SCAN of a compound with moments on an open d shell can be several times too narrow.", "The ground state leaves out spin–orbit coupling, which is strong on Ru, and can change or remove the moments, and with them the order and any gap."]}, "run_times": {"this_property": ["r²SCAN single point with band energies, 9 runs (78 atoms, 4×4×4 k-mesh, spin-polarised): from 6.5 min (bands at 1 k-point) to 20 min (bands at 160 k-points) on 16 vCPUs (AMD EPYC), summing to 98 min.", "BoltzTraP2, band interpolation and Boltzmann transport (78 atoms, 32 bands, 267 irreducible k-points): 12 s on 4 vCPUs (AMD EPYC).", "Together these used 26 vCPU-hours."]}}